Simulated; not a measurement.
{"reaction": "Ru(C2H5)Cp(CO) + Si(NH2)4 → RuH(NHSi(NH2)3)(C2H5)Cp(CO)", "site": "Si(NH2)4 stands for an amino group. The surface is silicon nitride.", "fragment": "Ru(C2H5)Cp(CO) is a fragment of the precursor Ru(C2H5)Cp(CO)2, and the cost of making it is left out.", "what": "Oxidative addition. It breaks H–N, and makes Ru–H and Ru–N.", "abbreviations": {"Cp": "cyclopentadienyl, C5H5"}, "about": "In area-selective deposition, unwanted growth often starts at a few sites or flaws of the surface that should stay bare. This is one first reaction at such a site, of a precursor, a fragment of one, an inhibitor, a co-reactant or a by-product. The second reactant is a small molecule that stands for one site of a surface, and its other groups only cap the bonds that would go on into the solid. It's free in the gas, so it lacks the solid's stiffness, crowding and neighbouring sites, and a cap that bends round and binds can set a value or a trend. Each molecule is taken as a monomer, though some dimerise, as many of Al's do. The entropies and rates are those of two free molecules, so they don't give a chance of sticking to a surface. The reaction was listed by rule, so the same pair may react faster in another way, and its molecules may never have been made. A complex may be held by a cap, and needn't be the lowest. Formulas show which atoms were joined at the start, and no multiple bonds.", "method": {"program": "PySCF 2.15.1, in Gaussian basis sets with density fitting. Elements beyond Kr have scalar-relativistic core potentials, and lighter ones no relativity.", "search": "The learned potential OrbMol-v2 searched each molecule's shapes, conformers and spins. It sought the path from random guesses with the bonds half made, and by drawing the free molecules together, and followed each saddle down on both sides. Isomers of one complex are taken to interconvert freely.", "structures": "The lowest few forms of each molecule and the lowest path's saddles were relaxed in ωB97X-D3(BJ), in def2-TZVP with def2-SVP on C and H. So were that path's intermediates, and the reactants' complex and the deepest one where the potential binds them by over 34 kJ/mol, in one whole spin. That functional also gave the harmonic vibrations (by finite differences), the dipoles, the Mayer bond orders and the Hirshfeld charges, whose free atoms are spherical, spin-restricted Hartree–Fock ones.", "energies": "Single points on those structures in def2-TZVPD, with no counterpoise correction. ωB97M-V is the main method, and each molecule has the spin that is lowest in it. Open shells are unrestricted, and so is a singlet saddle, pair's complex or molecule with a partly filled d shell, where ωB97X-D3(BJ) finds that lower. Those states were tested for stability only in that functional, from which the others start. The d⁰ molecules of Cr, Ru and Os were tested too, unless a doubt says otherwise, but are taken as open shells only where all four functionals prefer that by 8 kJ/mol or more, since exact exchange favours it. Other singlet molecules are restricted and untested. r²SCAN has no exact exchange, and usually puts barriers too low. Spin–orbit coupling is left out, but for the levels of free O, OH and halogen atoms, which are from separate first-order PBE0 runs in our DFT code.", "thermal_terms": "Ideal gases at 1 bar, of rigid rotors with unscaled harmonic vibrations, each in one conformer. The entropy of modes under about 100 cm⁻¹ is damped by Grimme's formula. All the methods share these terms.", "rates": "Transition-state theory from the free reactants over each saddle, with Eckart's tunnelling. That is in series with their meeting, as hard spheres 5 Å across, and with the products' parting, by detailed balance with such a meeting (or for a single product, with its falling apart at kT/h). They're forward rates, in the limit of high pressure, with any complex in a steady state. An error of 10 kJ/mol changes one eightfold at 300 °C. The shared entropies' error can be tenfold too, and isn't in the spread."}, "known_errors": ["Against measurements on small molecules, ωB97M-V missed three of our five marks. Its reaction enthalpies are off by 7 kJ/mol on average (8%) in 27 cases with no transition metal, which passed, and by 20 (24%) in 14 with one, which missed. Its 16 rates of abstraction are off threefold on average, which passed. Its 12 other rates are off twentyfold, and their changes between like cases by 106%, which missed. The worst are its only two of transition metals: Ti(NMe2)4 with NH3 is ten million times too slow, for no known reason, and Fe(CO)4 with H2, which changes spin, 20,000 times too fast. Its 20 activation energies are off by 7 kJ/mol (42%), which missed. In that order CCSD(T), which lacks that Ti case, is off by 6%, 16%, elevenfold, eightfold and 21%. Four more cases have no calculated rate. Nearly all the rates are of silanes and germanes, and none is of Mo, W, Ru, Rh or Ir, nor of an exchange between centres, a silylation, an addition to an oxo or a transfer of O.", "In 47 random cases with a rate, most of them small, a separate search from other random starts gave one over ten times higher in 1 (2%), by 300,000 times, and over ten times lower in 2.", "DFT refines only the potential's lowest saddle for a stage, unless that fails. ", "No site's model was checked against a measurement on a surface. So a small difference between two sites may be chance."], "molecules": {"Ru(C2H5)Cp(CO)": {"spin": "singlet", "charges_e": ["Ru +0.29"], "dipole_D": 2.5, "symmetry_number": 1}, "Si(NH2)4": {"spin": "singlet", "reacting_bonds": ["H–N 1.01 Å, order 0.95"], "dipole_D": 0.01, "symmetry_number": 4}, "RuH(NHSi(NH2)3)(C2H5)Cp(CO)": {"spin": "singlet", "reacting_bonds": ["Ru–H 1.56 Å, order 0.75", "Ru–N 2.07 Å, order 0.71"], "charges_e": ["Ru +0.43"], "dipole_D": 2.71, "symmetry_number": 1}}, "the_parted_bond_in_the_product": "H–N 3.30 Å, order 0.00", "reaction_enthalpy_at_298_K_kJ_mol": {"ωB97M-V": 67.4, "PW6B95-D3(BJ)": 73.3, "PBE0-D3(BJ)": 67.3, "r²SCAN-D4": 51.2, "range": "22.1 kJ/mol, 34% of their mean size", "signs": "agree"}, "of_which_zero_point_kJ_mol": 2.2, "reaction_entropy_at_298_K_J_mol_K": -176.3, "ωB97M-V_reaction_free_energy_at_1_bar_kJ_mol": {"100 °C": 134.0, "200 °C": 152.8, "300 °C": 171.5, "400 °C": 190.2}, "paths": [{"whole_spin": "singlet", "tries": 300, "path": "The lowest found. A lower one may exist.", "stages": [{"saddle_between": "the reactants' complex and the product, by descents on the potential, whose saddle is like this one", "imaginary_mode_cm-1": "776i", "enthalpy_over_the_free_reactants_at_298_K_kJ_mol": {"ωB97M-V": 87.6, "PW6B95-D3(BJ)": 90.1, "PBE0-D3(BJ)": 81.6, "r²SCAN-D4": 65.4, "range": "24.7 kJ/mol, 30% of their mean size", "signs": "agree"}, "of_which_zero_point_kJ_mol": -2.0, "entropy_at_298_K_J_mol_K": -177.7, "parting": ["H–N 1.66 Å, order 0.12"], "forming": ["Ru–H 1.57 Å, order 0.71", "Ru–N 2.12 Å, order 0.59"], "charge_on_the_first_reactants_atoms_e": 0.21, "structure_Å": "Ru 0.00 0.00 0.00; C 0.24 0.50 -2.06; H 0.94 -0.26 -2.45; H 0.78 1.47 -2.13; C -1.03 0.57 -2.90; H -0.81 0.85 -3.94; H -1.56 -0.40 -2.93; H -1.75 1.31 -2.50; C -1.48 -1.08 1.21; H -2.12 -0.58 1.93; C -1.78 -1.28 -0.18; H -2.69 -0.97 -0.70; C -0.71 -2.03 -0.75; H -0.62 -2.34 -1.79; C 0.26 -2.27 0.26; H 1.21 -2.77 0.15; C -0.22 -1.68 1.47; H 0.30 -1.71 2.43; C -0.69 1.71 0.08; O -1.14 2.76 0.13; N 3.41 -1.66 -1.52; H 3.54 -1.31 -2.46; H 2.83 -2.49 -1.52; Si 3.33 -0.53 -0.21; N 3.28 -1.58 1.17; H 4.00 -2.29 1.24; H 3.15 -1.14 2.07; N 4.71 0.47 -0.51; H 4.86 1.29 0.05; H 5.58 0.03 -0.76; N 2.04 0.57 -0.01; H 2.16 1.43 -0.51; H 0.86 0.62 1.15"}], "lowest_complexes_found": [{"what": "the reactants' complex", "enthalpy_over_the_free_reactants_at_298_K_kJ_mol": {"ωB97M-V": -60.0, "PW6B95-D3(BJ)": -54.9, "PBE0-D3(BJ)": -59.1, "r²SCAN-D4": -60.4, "range": "5.5 kJ/mol, 9% of their mean size", "signs": "agree"}, "entropy_at_298_K_J_mol_K": -173.8, "parting": ["H–N 1.01 Å, order 0.92"], "forming": ["Ru–H 2.62 Å, order 0.04", "Ru–N 2.17 Å, order 0.44"], "charge_on_the_first_reactants_atoms_e": -0.17}]}], "rates": {"°C": [100, 200, 300, 400], "log10_rate_constant_cm3_per_molecule_and_s": {"ωB97M-V": [-27.9, -25.3, -23.5, -22.3], "PW6B95-D3(BJ)": [-28.2, -25.6, -23.8, -22.5], "PBE0-D3(BJ)": [-27.1, -24.6, -23.0, -21.9], "r²SCAN-D4": [-24.8, -22.8, -21.5, -20.6], "range": [3.4, 2.8, 2.3, 1.9]}, "ωB97M-V_log10_chance_per_collision": [-18.3, -15.8, -14.1, -12.9], "ωB97M-V_limited_at_300_°C_by": "a saddle", "ωB97M-V_tunnelling_factor_at_the_highest_saddle": [1.5, 1.3, 1.2, 1.1]}, "doubts": ["Some of these results are doubtful; see the notes after them."], "notes_on_the_results": {"doubts": ["In ωB97X-D3(BJ) RuH(NHSi(NH2)3)(C2H5)Cp(CO) has a singlet form at least 94 kJ/mol lower, in which a new C–H bond has formed and a ligand has left the Ru, so it may not last.", "The product's values are for its lowest isomer, whose new ligands are 131° apart. The path may end in a higher isomer that has them side by side, and no way between the two was sought."]}, "run_times": ["search over shapes, conformers and spins, with the learned potential OrbMol-v2, 2 runs (13 to 20 atoms): 44 to 138 s each on 4 vCPUs (AMD EPYC).", "ωB97X-D3(BJ) relaxations and vibrations, and single points in four functionals, in PySCF, 2 runs (13 to 20 atoms): 249 to 1,433 s each on 8 vCPUs (AMD EPYC).", "search over shapes, conformers and spins, with the learned potential OrbMol-v2 (33 atoms): 250 s on 16 vCPUs (Intel Xeon).", "ωB97X-D3(BJ) relaxations and vibrations, and single points in four functionals, in PySCF (33 atoms): 6,671 s on 32 vCPUs (AMD EPYC).", "search for a reaction's path, with the learned potential OrbMol-v2, 3 runs (33 atoms): 1,144 to 2,131 s each on 16 vCPUs (AMD EPYC, Intel Xeon).", "ωB97X-D3(BJ) saddle search and vibrations, and single points in four functionals, in PySCF (33 atoms): 3,879 s on 32 vCPUs (AMD EPYC).", "ωB97X-D3(BJ) relaxation of a complex, its vibrations, and single points in four functionals, in PySCF (33 atoms): 3,192 s on 32 vCPUs (AMD EPYC)."]}